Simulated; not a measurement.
{"formula": "BiAu3O6", "space_group": "C2/m", "property": "lattice thermal conductivity", "of": {"temperature_K": 300}, "method": {"name": "the phonons' Boltzmann equation with three-phonon, four-phonon and isotope scattering, and wave-like tunnelling between branches, on forces from r²SCAN", "program": "The DFT code, phono3py 4.13 and FourPhonon 1.3, with our own scripts for the force constants", "known_error": "In our test of r²SCAN near 300 K on 44 crystals that are bonded in three dimensions, it lay typically 13% above single crystals' measured values and 50% above polycrystals', and one in ten was off by a factor of 2."}, "notes": ["The crystal is taken as perfectly ordered, and any mixing of its elements on one kind of site, as in a solid solution, would usually lower the conductivity, and greatly if their masses differ widely.", "The conductivity is a mean over directions, for the perfect lattice as it is at 0 K, whether or not that survives to this temperature.", "The force constants were fitted to the forces in 142 randomly displaced supercells, with Born charges found by perturbation theory with r²SCAN.", "The strongest bonds set the cubic forces' share, which says little of a loosely held atom.", "The carriers' medians are weighted by the heat that each mode carries, and that of the free path needn't be the product of the other two. These medians follow whichever modes still carry the heat, so more scattering can raise them.", "The carriers' speed along a direction is only its part that way, and the figures that name no direction are of the mean.", "Branches are counted from the lowest at each wavevector.", "The phonons' mesh has 910 wavevectors, and a listed mode's share of the heat is that of all its equivalent wavevectors together. The modes nearest Γ also stand for the longer waves that the mesh misses, so their shares, and those of the lowest frequencies, depend on the mesh.", "Tunnelling between branches is in the conductivity, and is left out of the shares of the heat and of the medians.", "An element's sites are numbered in the order in which the structure lists them.", "Wavevectors q are in the reciprocal axes of the conventional cell.", "The vibrations are calculated without spin–orbit coupling, which can shift them with such heavy atoms."], "caution": "The crystal's structure or ground state is in some doubt; see the notes after the results.", "values": {"conductivity_W_per_m_K": 3.6, "conductivity_by_axis_W_per_m_K": {"a": 3.4, "b": 4.9, "c": 2.2}, "principal_conductivities_W_per_m_K": [1.2, 4.7, 4.9], "isotopically_pure_conductivity_W_per_m_K": 3.6, "conductivity_in_100_nm_grains_W_per_m_K": 2.8, "conductivity_by_axis_within_one_100_nm_grain_W_per_m_K": {"a": 2.5, "b": 4.0, "c": 1.8}, "frequency_below_which_heat_is_carried_in_100_nm_grains_cm-1": {"50%": 62, "90%": 268}, "percent_of_heat_by_the_lowest_three_branches_in_100_nm_grains": 55, "lattice_thermal_diffusivity_mm2_per_s": 1.6, "isochoric_heat_capacity_MJ_per_m3_K": 2.26, "heat_carriers": {"median_free_path_nm": 15, "median_speed_km_per_s": 2.2, "median_lifetime_ps": 6.7, "percent_of_heat_capacity_that_carries_half_the_heat": 1.9}, "heat_carriers_along_the_best_direction": {"median_speed_km_per_s": 1.9, "median_lifetime_ps": 5.6, "percent_of_heat_capacity_that_carries_half_the_heat": 1.6}, "heat_carriers_along_the_worst_direction": {"median_speed_km_per_s": 1.1, "median_lifetime_ps": 5.7, "percent_of_heat_capacity_that_carries_half_the_heat": 1.2}, "frequency_below_which_heat_is_carried_cm-1": {"50%": 50, "90%": 180}, "percent_of_heat_by_frequency_cm-1": {"0 to 50": 50, "50 to 100": 25, "100 to 150": 9, "150 to 200": 6, "200 to 250": 1, "250 to 300": 1, "300 to 350": 1, "350 to 400": 0, "400 to 450": 1, "450 to 500": 2, "over 500": 3}, "percent_of_heat_by_branch": {"1": 14, "2": 34, "3": 16, "4": 6, "5": 2, "6": 3, "7 to 30": 25}, "modes_that_carry_the_most_heat": [{"branch": 2, "at": "q = (1/5, 0, 0)", "equivalent_wavevectors": 2, "frequency_cm-1": 16, "speed_km_per_s": 2.7, "lifetime_ps": 140, "percent_of_heat": 3.5}, {"branch": 2, "at": "q = (0, 0, 1/13)", "equivalent_wavevectors": 2, "frequency_cm-1": 12, "speed_km_per_s": 2.5, "lifetime_ps": 99, "percent_of_heat": 2.0}, {"branch": 3, "at": "q = (0, 1/7, 0)", "equivalent_wavevectors": 2, "frequency_cm-1": 33, "speed_km_per_s": 4.8, "lifetime_ps": 23, "percent_of_heat": 1.9}, {"branch": 3, "at": "q = (0, 1/7, 1/13)", "equivalent_wavevectors": 4, "frequency_cm-1": 38, "speed_km_per_s": 4.5, "lifetime_ps": 15, "percent_of_heat": 1.9}, {"branch": 2, "at": "q = (0, 1/7, 0)", "equivalent_wavevectors": 2, "frequency_cm-1": 19, "speed_km_per_s": 2.7, "lifetime_ps": 63, "percent_of_heat": 1.7}, {"branch": 2, "at": "q = (1/5, 1/7, 0)", "equivalent_wavevectors": 4, "frequency_cm-1": 24, "speed_km_per_s": 2.7, "lifetime_ps": 35, "percent_of_heat": 1.6}, {"branch": 2, "at": "q = (1/5, 1/7, −1/13)", "equivalent_wavevectors": 4, "frequency_cm-1": 22, "speed_km_per_s": 2.4, "lifetime_ps": 46, "percent_of_heat": 1.5}, {"branch": 3, "at": "q = (1/5, 0, 0)", "equivalent_wavevectors": 2, "frequency_cm-1": 28, "speed_km_per_s": 4.4, "lifetime_ps": 18, "percent_of_heat": 1.2}], "heat_capacity_weighted_anharmonic_linewidth_percent_of_frequency": 3.7, "cubic_forces_at_classical_thermal_displacements_percent_of_harmonic": 15, "four_phonon_percent_of_heat_carrying_phonons_scattering": 11, "tunnelling_percent_of_conductivity": 9}, "structure": {"cell": {"a": 10.255, "b": 6.961, "c": 4.102, "beta": 94.91}, "sites": [["Bi", "2a", 0, 0, 0], ["Au", "2b", 0, 0.5, 0], ["Au", "4f", 0.25, 0.25, 0.5], ["O", "4i", 0.1521, 0, 0.555], ["O", "8j", 0.1233, 0.286, 0.1115]], "relaxed_in": "r²SCAN", "starting_structure": "a guess, made by putting other elements into another crystal's structure, and relaxing or resizing it with learned potentials"}, "ground_state": {"method": "r²SCAN", "program": "dft", "energy_above_hull_meV_per_atom": 0, "magnetic_order": "none"}, "notes_on_the_results": {"notes": ["The direction of the lowest principal value lies 33° from c.", "The conductivity would be 14% higher without four-phonon scattering, and 1% lower in the relaxation-time approximation.", "Our own correction for the longest sound waves, which phono3py's mesh samples poorly, gives 9% of the conductivity.", "The grains' walls are taken to scatter every phonon. The conductivity in grains includes 0.32 W/(m K) of tunnelling, which was calculated again with the walls' scattering added to the modes' widths. The values by axis within one grain include tunnelling.", "Tunnelling isn't calculated again for the mean values without four-phonon scattering and with one isotope of each element, but is held at 0.32 W/(m K).", "By the fitted force constants, the lowest optical mode at Γ is 47 cm⁻¹, moving the atoms mostly along c, with 76% of its kinetic energy on Bi and 21% on Au (11% on Au2 and 10% on Au1); and the lowest mode of the waves that double the cell, at q = (1/2, 1/2, 0), is 31 cm⁻¹, with 51% of its kinetic energy on Bi, 35% on Au (35% on Au2) and 13% on O. Under 40 cm⁻¹ the fit can be off by tens of cm⁻¹, and can hide a weak instability. A mode can be low because its atoms are heavy, so these shares needn't show which atom is held most loosely.", "A separate calculation of its harmonic spectrum, by frozen waves, found no imaginary mode at its own wavevectors.", "The remaining notes are on the crystal's structure and ground state.", "The crystal's relaxation began in space group P-1 with 10 atoms in the primitive cell, and ended within 0.03 Å of the higher symmetry of space group C2/m.", "In r²SCAN, a gap as narrow as this crystal's is often half the real one, or less."]}, "run_times": {"this_property": ["Drawing of randomly displaced supercells: 2 s on 4 vCPUs (AMD EPYC).", "r²SCAN single point, 146 runs: from 10 s (30 atoms, 48 k-points) to 73 s (50 atoms, 72 k-points) on 16 vCPUs, summing to 62 min.", "r²SCAN DFPT permittivity and Born charges with their ground state (10 atoms, 160 k-points, 192-point k-mesh for the field's response in a reduced basis, 480-point k-mesh for the sum of the electric susceptibility): 5.0 min on 16 vCPUs (Intel Xeon).", "phono3py and FourPhonon, phonon Boltzmann transport with three-phonon scattering and randomly sampled four-phonon processes, after a fit of force constants to given forces (10 atoms, 910 three-phonon q-points): 4.4 min on 16 vCPUs (AMD EPYC).", "Together these used 19 vCPU-hours."]}}